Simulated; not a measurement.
{"subject": "Segregation of H to the Σ13 (431)[-111] symmetric tilt boundary of Mo (bcc)", "series": ["Guests at the Σ13 (431)[-111] symmetric tilt boundary of Mo (bcc), in which the guest changes", "H at the grain boundaries of Mo (bcc), in which the boundary changes", "H at the Σ13 (431)[-111] symmetric tilt boundary of bcc metals, in which the host changes"], "method": "Plane-wave PAW r²SCAN, at a cutoff of 510 eV, with no spin–orbit coupling, zero-point energy or entropy. The periodic cell has 160 sites and one guest for every 1.01 nm² of the boundary, 10.3 Å from its images. Its size is fixed, and its second boundary, whose atoms are held, is 12.6 Å away. The learned potential PET-MAD proposed forms at the boundary from 60 starts. r²SCAN relaxed 7 of those forms, mostly the likeliest to be lowest. The perfect crystal, in a cell of 128 sites, was searched likewise. The starts had the guest both on sites and in holes, and an atom that it replaces goes to the perfect crystal. A guest beside a vacancy wasn't tried, and a large one may lie lower there. Relaxations ran to 0.015 eV/Å, looser than the program's default, on 4 k-points with a Gaussian smearing of 0.25 eV. Each energy is a single point on 24 k-points, at a smearing of 0.15 eV, with a search for lower electronic states, extrapolated to no smearing. In those the program solves a few k-points and interpolates to the rest, which isn't its default, and the search's trials take a coarser mesh. The other cells' meshes are about as dense. The other methods are such single points on r²SCAN's lowest structures, scaled to their own volume of Mo: PBEsol (480 eV, lengths × 0.9932) and RPBE (480 eV, lengths × 1.008). Neighbours are an element's atoms up to 1.25 times as far as its nearest. A segregation energy is a form's energy less that of the guest's lowest form in the perfect crystal, so a negative one means that the boundary binds it. Whether the guest would dissolve or precipitate isn't tested.", "known_errors": "In our tests on 14 cases in metals, twice the area moved the lowest segregation energy by 0.04 eV on average (6% of the mean size, and at most 0.20 eV), and the change in the work of separation by 0.05 eV on average (5% of the mean size, and at most 0.39 eV). Harder searches on other potentials found a form over 0.05 eV lower, in the bulk or at the boundary, in none of 40 random cases, and on the faces in 1 of 40.", "lab_check": "This sort missed its lab check, of segregation energies in metals. Differences between guests' enthalpies in one metal were off by 0.43 eV, or 139% of their measured size. The median of three of our higher-energy boundaries stood for a polycrystal. Ours is the lowest site's energy at 0 K, while a measurement is made hot, and averages over many sites.", "clean_boundary": {"method": "r²SCAN", "crystal": "bcc", "sigma": 13, "disorientation_deg": 27.8, "energy_J_m2": 1.931, "excess_volume_A": 0.25, "work_of_separation_J_m2": 4.53, "roomiest_hole_radius_A": 2.06, "roomiest_hole_radius_in_the_bulk_A": 1.76, "repeat_in_coincidence_cells": 1, "found_by": "A search of 2,399 trials on interatomic potentials, ranked by the learned PET-MAD, varied the grains' slide, the boundary's number of atoms and its repeat, at the crystal's composition. r²SCAN relaxed the lowest candidates, and this is the lowest of those that ended soundly, or the simplest that ties with it."}, "in_the_perfect_crystal": [{"form": "interstitial", "r²SCAN": {"nearest_site_of_the_clean_cell_A": 1.76, "guest_to_neighbours_A": {"Mo": [1.83, 1.83, 1.83, 1.83]}, "guest_Voronoi_volume_A3": 8.8, "largest_move_of_the_host_A": 0.07, "guest_Bader_charge_e": -0.56}}], "at_the_boundary": [{"form": "interstitial, 0.6 Å from the plane", "such_places_per_nm2": 7.9, "r²SCAN": {"nearest_site_of_the_clean_cell_A": 1.98, "guest_to_neighbours_A": {"Mo": [2.03, 2.04, 2.04, 2.12, 2.36]}, "guest_Voronoi_volume_A3": 10.6, "largest_move_of_the_host_A": 0.09, "guest_Bader_charge_e": -0.46, "segregation_energy_eV": -0.78}}, {"form": "interstitial, 0.8 Å from the plane", "such_places_per_nm2": 7.9, "r²SCAN": {"nearest_site_of_the_clean_cell_A": 1.88, "guest_to_neighbours_A": {"Mo": [1.95, 2.04, 2.04, 2.06, 2.2]}, "guest_Voronoi_volume_A3": 10.9, "largest_move_of_the_host_A": 0.09, "guest_Bader_charge_e": -0.48, "segregation_energy_eV": -0.72}}, {"form": "interstitial, 0.7 Å from the plane", "such_places_per_nm2": 7.9, "r²SCAN": {"nearest_site_of_the_clean_cell_A": 1.75, "guest_to_neighbours_A": {"Mo": [1.87, 1.88, 1.92, 1.93]}, "guest_Voronoi_volume_A3": 10.6, "largest_move_of_the_host_A": 0.15, "guest_Bader_charge_e": -0.52, "segregation_energy_eV": -0.53}}, {"form": "interstitial, on the plane", "such_places_per_nm2": 7.9, "r²SCAN": {"nearest_site_of_the_clean_cell_A": 1.78, "guest_to_neighbours_A": {"Mo": [1.9, 1.93, 1.96, 2.0]}, "guest_Voronoi_volume_A3": 10.6, "largest_move_of_the_host_A": 0.15, "guest_Bader_charge_e": -0.49, "segregation_energy_eV": -0.51}}, {"form": "interstitial, 1.3 Å from the plane", "such_places_per_nm2": 7.9, "r²SCAN": {"nearest_site_of_the_clean_cell_A": 1.58, "guest_to_neighbours_A": {"Mo": [1.91, 1.94, 2.01, 2.12, 2.2]}, "guest_Voronoi_volume_A3": 9.4, "largest_move_of_the_host_A": 0.37, "guest_Bader_charge_e": -0.51, "segregation_energy_eV": -0.44}}, {"form": "off its site, 0.9 Å from the plane, with one Mo site left empty 1.8 Å away", "such_places_per_nm2": 7.9, "r²SCAN": {"site_without_the_guest": {"neighbours": "9 Mo at a mean 2.78 Å", "Voronoi_volume_A3": 16.4}, "guest_off_that_site_A": 1.77, "guest_to_neighbours_A": {"Mo": [1.95, 1.95, 1.98, 2.15]}, "guest_Voronoi_volume_A3": 13.4, "largest_move_of_the_host_A": 0.39, "guest_Bader_charge_e": -0.5, "segregation_energy_eV": 0.92}}], "lowest_form": {"segregation_energy_eV": {"r²SCAN": -0.78, "PBEsol": -0.82, "RPBE": -0.73}, "agreement": "The methods agree on the sign. In r²SCAN, PBEsol and RPBE the boundary binds the guest. They span 0.09 eV, or 11% of the largest."}, "cohesion": {"method": "The cell is parted at the weakest cut that was found for the clean boundary (others may be as weak) by 13 Å of vacuum, with a dipole correction, and relaxed. The change in the work of separation is the guest's energy on the faces less that in its lowest form at the boundary (Rice and Wang's measure), so a positive one strengthens it and a negative one embrittles it. This is ideal brittle parting, with no plasticity, and it matters only as far as the guest gathers there. r²SCAN relaxed 5 of the potential's forms on the faces.", "lab_check": "This sort passed its lab check, of the sign of a guest's effect on cohesion in metals. Most of those measurements are loose, and the size of the change is unchecked.", "with_the_guest_in_its_lowest_form_on_or_just_under_either_face": {"form": "added, 1.4 Å beyond the outermost plane of a face", "r²SCAN": {"guest_to_neighbours_A": {"Mo": [1.89, 1.9]}, "largest_move_of_the_host_A": 0.1, "guest_Bader_charge_e": -0.49, "change_in_work_function_eV": 0.1, "segregation_energy_eV": -1.5}, "change_in_work_of_separation_eV_per_guest": {"r²SCAN": -0.72, "PBEsol": -0.56, "RPBE": -0.7}, "at_this_coverage": {"r²SCAN": {"J_m2": -0.11, "percent_of_the_clean_work": -2.5}}, "agreement": "The methods agree on the sign. In r²SCAN, PBEsol and RPBE it lowers the work of separation of the boundary. They span 0.16 eV, or 22% of the largest."}, "with_the_guest_left_where_that_cut_finds_it": {"form": "added, 0.4 Å beyond the outermost plane of a face", "r²SCAN": {"guest_to_neighbours_A": {"Mo": [1.94, 2.0, 2.05]}, "largest_move_of_the_host_A": 0.06, "guest_Bader_charge_e": -0.51, "change_in_work_function_eV": 0.0, "segregation_energy_eV": -1.43}, "change_in_work_of_separation_eV_per_guest": {"r²SCAN": -0.65, "PBEsol": -0.57, "RPBE": -0.63}, "at_this_coverage": {"r²SCAN": {"J_m2": -0.1, "percent_of_the_clean_work": -2.3}}, "agreement": "The methods agree on the sign. In r²SCAN, PBEsol and RPBE it lowers the work of this parting, which isn't the easiest. They span 0.08 eV, or 12% of the largest."}}, "structure": {"about": "The lowest form at the boundary, relaxed in r²SCAN, in Å, from the guest outwards. The boundary is normal to z.", "cell": [[10.915, 0.0, 0.0], [-4.548, 9.276, 0.0], [0.0, 0.0, 25.211]], "atoms": "H 0.00 0.00 0.00; Mo 0.94 -0.35 1.76; Mo 0.10 -2.04 0.02; Mo 1.35 0.03 -1.53; Mo -1.43 0.02 -1.56; Mo -0.11 2.07 1.13; Mo -1.82 -0.35 1.74; Mo 0.56 2.58 -1.22; Mo -2.62 -2.04 0.01; Mo 2.86 -2.04 0.02; Mo 2.62 2.07 1.13; Mo -0.59 -2.60 -2.32; Mo -2.17 2.58 -1.22; Mo -2.85 2.06 1.12; Mo -0.89 -2.90 2.34; Mo -0.92 1.42 3.57; Mo -0.46 1.73 -3.55; Mo 3.65 -0.34 1.73; Mo 2.14 -2.60 -2.31; Mo 1.84 -2.90 2.34; Mo 0.41 -0.73 -4.07; Mo 1.81 1.42 3.57; Mo -0.01 -1.09 4.18; Mo 4.06 0.03 -1.52; Mo 3.29 2.58 -1.22; Mo -4.14 0.03 -1.52; Mo 2.27 1.73 -3.55; Mo 0.89 -4.58 0.28; Mo -2.33 -0.73 -4.07; Mo -3.31 -2.60 -2.32; Mo -4.54 -0.35 1.73; Mo 0.87 3.92 2.85; Mo -1.83 -4.58 0.28; Mo -3.19 1.73 -3.55; Mo 2.72 -1.09 4.18; Mo -2.74 -1.08 4.17; Mo 3.13 -0.73 -4.06; Mo -1.86 3.92 2.85; Mo -3.62 -2.90 2.34; Mo -3.65 1.42 3.56; Mo 1.35 4.28 -2.93; Mo -1.38 4.28 -2.93; Mo -4.89 2.58 -1.22; Mo 3.62 -4.58 0.28; Mo 4.56 -2.90 2.34; Mo 1.33 -3.23 -4.76; Mo -1.40 -3.23 -4.77; Mo 4.53 1.42 3.56; Mo 5.58 -2.04 0.01; Mo 4.87 -2.59 -2.32; Mo 0.91 -3.59 4.77; Mo -5.57 2.06 1.12; Mo 0.91 0.69 6.04; Mo 1.35 1.04 -5.98; Mo -1.38 1.04 -5.98; Mo -1.82 -3.59 4.77; Mo -0.03 3.20 5.37; Mo -1.82 0.69 6.04; Mo 0.43 3.54 -5.38; Mo -5.06 -0.73 -4.06; Mo -4.11 4.28 -2.93; Mo -4.59 3.92 2.85; Mo -0.50 -1.45 -6.58; Mo 2.70 3.20 5.37; Mo -2.76 3.20 5.37; Mo -2.30 3.54 -5.38; Mo -0.95 -1.80 6.63; Mo 5.45 -1.09 4.17; Mo 3.64 -3.59 4.77; Mo 4.06 -3.23 -4.76; Mo 3.64 0.69 6.04; Mo 2.23 -1.45 -6.57; Mo 1.79 -1.80 6.63; Mo -5.91 1.73 -3.55; Mo 3.15 3.54 -5.38; Mo 4.08 1.04 -5.98; Mo -4.11 1.04 -5.98; Mo -3.23 -1.45 -6.58; Mo -4.55 0.69 6.04; Mo -3.67 -1.80 6.63; Mo 6.35 -4.58 0.28; Mo -5.03 3.54 -5.38; Mo 4.51 -1.80 6.63; Mo 0.44 -3.96 -7.24; Mo -0.93 2.47 7.84; Mo -5.49 3.20 5.37; Mo -0.50 2.83 -7.84; Mo 4.96 -1.45 -6.58; Mo -0.02 -4.31 7.23; Mo 1.80 2.47 7.84; Mo 0.42 0.33 -8.44; Mo 0.00 -0.04 8.55; Mo -2.29 -3.96 -7.24; Mo -6.84 4.27 -2.93; Mo 2.23 2.83 -7.84; Mo 6.37 -3.59 4.77; Mo -2.31 0.33 -8.44; Mo -7.32 3.92 2.85; Mo 2.71 -4.31 7.23; Mo 3.17 -3.96 -7.24; Mo -2.75 -4.31 7.23; Mo 6.79 -3.23 -4.77; Mo -3.23 2.83 -7.84; Mo -2.73 -0.04 8.55; Mo 2.73 -0.04 8.55; Mo -3.66 2.47 7.84; Mo 3.15 0.33 -8.44; Mo 1.34 -2.18 -9.05; Mo -1.39 -2.18 -9.05; Mo 0.86 -2.50 9.06; Mo -1.87 -2.50 9.06; Mo -5.03 0.33 -8.44; Mo 5.43 -4.31 7.23; Mo 3.59 -2.50 9.06; Mo 5.46 -0.04 8.55; Mo 5.89 -3.96 -7.24; Mo 4.07 -2.18 -9.05; Mo -4.12 -2.18 -9.05; Mo -5.96 2.83 -7.84; Mo -6.38 2.47 7.84; Mo 0.98 1.82 10.29; Mo -0.04 4.23 9.67; Mo 1.31 2.14 -10.27; Mo -1.42 2.14 -10.27; Mo -1.74 1.82 10.29; Mo 0.45 4.60 -9.75; Mo 2.69 4.23 9.67; Mo -0.50 -0.41 -10.88; Mo -2.77 4.23 9.67; Mo -2.28 4.60 -9.76; Mo 3.71 1.82 10.29; Mo 2.23 -0.41 -10.88; Mo -0.93 -0.81 11.10; Mo 4.04 2.14 -10.27; Mo 3.18 4.60 -9.76; Mo 1.80 -0.81 11.10; Mo -4.15 2.14 -10.27; Mo 6.32 -2.50 9.06; Mo -3.23 -0.41 -10.88; Mo -4.47 1.82 10.29; Mo -3.66 -0.81 11.10; Mo 0.53 -2.82 -11.49; Mo -0.16 -3.35 11.38; Mo -5.01 4.60 -9.76; Mo -5.50 4.23 9.67; Mo 4.96 -0.41 -10.88; Mo 4.53 -0.81 11.10; Mo -2.20 -2.82 -11.49; Mo 2.57 -3.35 11.38; Mo -2.89 -3.35 11.38; Mo 3.26 -2.82 -11.49; Mo 0.29 1.28 -12.59; Mo -2.44 1.28 -12.59; Mo -0.47 3.83 -12.31; Mo 5.30 -3.35 11.38; Mo 3.02 1.28 -12.59; Mo 2.26 3.83 -12.31; Mo 5.99 -2.82 -11.49; Mo -3.20 3.83 -12.31; Mo -5.16 1.28 -12.59; Mo -5.93 3.83 -12.31"}, "run_times": ["relaxations with the learned potential PET-MAD, which propose the guest's sites, 3 runs (128 to 160 atoms): 63 to 362 s each on 16 vCPUs (AMD EPYC).", "r²SCAN relaxation, 3 runs (128 to 129 atoms): 151 to 227 s each on 8 vCPUs (AMD EPYC).", "r²SCAN single point, with a search for lower electronic states, in the DFT code, 6 runs (128 to 161 atoms): 35 to 77 s each on one H200.", "PBEsol stresses of the perfect crystal, for its lattice, in the DFT code (1 atoms): 5 s on 16 vCPUs (AMD EPYC).", "PBEsol single point, with a search for lower electronic states, in the DFT code, 6 runs (129 to 161 atoms): 26 to 54 s each on one H200.", "PBEsol single point, with a search for lower electronic states, in the DFT code (128 atoms): 269 s on 16 vCPUs (AMD EPYC).", "RPBE stresses of the perfect crystal, for its lattice, in the DFT code (1 atoms): 4 s on 16 vCPUs (AMD EPYC).", "RPBE single point, with a search for lower electronic states, in the DFT code, 6 runs (129 to 161 atoms): 21 to 43 s each on one H200.", "RPBE single point, with a search for lower electronic states, in the DFT code (128 atoms): 164 s on 16 vCPUs (AMD EPYC).", "r²SCAN relaxation, 8 runs (160 to 161 atoms): 16 to 30 s each on one H200.", "r²SCAN relaxation, 8 runs (160 to 161 atoms): 263 to 1,371 s each on 16 vCPUs (AMD EPYC, Intel Xeon).", "r²SCAN single point, with a search for lower electronic states, in the DFT code, 6 runs (160 to 161 atoms): 1,068 to 1,639 s each on 16 vCPUs (AMD EPYC, Intel Xeon)."]}